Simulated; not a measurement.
{"material": "Pnma LaCrO₃(100) on P31c Si₃N₄(10-10)", "family": "junctions of semiconductors and insulators", "design": {"substrate": "Si3N4 P31c", "film": "LaCrO3", "fit": 1}, "method": "One abrupt interface between two stoichiometric slabs in vacuum, at 0 K, with the film strained to the substrate. Indices are on the axes of each space group's standard setting. Each crystal was relaxed beforehand in r²SCAN+rVV10 in VASP. The learned potential PET-MAD ranked its faces and endings, and with D3 chose the arrangement, and but for magnetic metals and some other magnets set the film's thinning and inner displacements and each slab's far face, which DFT holds as they are. r²SCAN+rVV10 in our DFT code (PAW, 480 eV, dipole correction) relaxed up to 6 Å on each side of the interface, and the same atoms of each slab alone, for up to three pairs of endings. The values are those of the pair with the highest work of separation less the cost of its two cuts, which is the potential's less what the bare slabs gain in DFT. Band edges are those of the unstrained bulk crystals in HSE06, plus any spin–orbit shift from r²SCAN in VASP, lined up by the atoms' potentials in each slab's middle, and followed to the interface along any field there.", "check_against_measurements": {"summary": "The valence offsets were compared with published measurements on 103 pairs, whatever face was measured, and the conduction offsets on 40, many of them derived from measured gaps. They were 0.91 and 0.93 eV off (root mean square). Half of the valence offsets were within 0.38 eV, but 19 missed by over 1 eV, and the worst by 3.9 eV. Sorted afterwards, those with a face that is said to be made neutral by a partly filled plane, or with a warning of a field, did no better than predicting no change, and those with a gap of over 6 eV were about 1.2 eV off. The work and the dipole are unchecked. About a fifth of the library was added after this comparison: most of its magnets, ordered alloys and semimetals, every crystal of over 24 atoms, and those with Pr, Nd or a noble gas.", "properties": {"valence offset": {"bar": "missed, with a mean error in a change of 0.92 eV, against a bar of 0.35 and 1.76 for predicting no change", "least_change_taken_as_resolved": "0.95 eV"}, "conduction offset": {"bar": "missed, with a mean error in a change of 0.70 eV, against a bar of 0.35 and 1.42 for predicting no change", "least_change_taken_as_resolved": "0.95 eV"}}}, "warnings": ["HSE06 can miss a magnet's gap by over 1 eV. It makes those of iron(III)'s and chromium(III)'s oxides too wide, and those of manganese(II)'s compounds too narrow.", "Only those faces of Si₃N₄ that have small cells were tried, so it may have one of lower energy.", "Nothing tests how far the two crystals would react in time, or whether this interface could be grown. Other faces, endings or oxygen contents can give very different values."], "caution": "Some of these results are doubtful; see the notes after them.", "substrate": {"formula": "Si3N4", "space_group": "P31c", "lattice_lengths_A": [7.744, 7.744, 5.614], "face": "(10-10)", "cells_in_the_ending": 1, "outer_planes_before_relaxing": "N₂, Si₂N at 0.5 Å, Si at 1.1 Å, Si at 1.7 Å (the cut goes through a plane of N₄, and leaves it partly filled, with N₂)", "on_the_relaxed_bare_face": "each element's outermost atom lies at a depth of 0.0 Å for N and 0.7 Å for Si", "hse06_gap_eV": 6.14, "r2scan_rvv10_gap_without_spin_orbit_coupling_eV": 5.31, "spin_orbit_coupling_included": false, "bare_ionisation_energy_eV": 8.44, "bare_electron_affinity_eV": 2.3}, "film": {"formula": "LaCrO3", "space_group": "Pnma", "lattice_lengths_A": [5.47, 7.74, 5.513], "face": "(100)", "cells_in_the_ending": 1, "outer_planes_before_relaxing": "O₂, La₂Cr₂O₂ at 1.2 Å, O₄ at 2.6 Å (the cut goes through a plane of O₄, and leaves it partly filled, with O₂)", "on_the_relaxed_bare_face": "each element's outermost atom lies at a depth of 0.0 Å for O, 0.9 Å for La and 1.0 Å for Cr", "space_group_note": "The group is that without the spins. The cell was relaxed in a magnetic order of lower symmetry.", "note": "The lattice lengths are the unstrained crystal's, and the bare levels the strained film's.", "hse06_gap_eV": 4.41, "r2scan_rvv10_gap_without_spin_orbit_coupling_eV": 2.45, "spin_orbit_coupling_included": false, "bare_ionisation_energy_eV": 6.3, "bare_electron_affinity_eV": 1.89}, "fit": "1 cell of LaCrO₃(100) on 1 of Si₃N₄(10-10), with [001] along [0001], in 43.5 Å² and 154 atoms; the film is strained by +1.8% and +0.1% in the plane and −0.6% along its normal", "values": {"valence_offset_eV": -1.27, "conduction_offset_eV": -3.01, "work_of_separation_J_per_m2": 3.81, "shortest_distance_across_A": 1.66, "interface_dipole_eV": -3.41, "alignment": "staggered (type II), with the lower conduction edge in LaCrO₃ and the higher valence edge in Si₃N₄"}, "standard_errors": {}, "definitions": {"valence_offset_eV": "The film's valence edge less the substrate's.", "conduction_offset_eV": "The film's conduction edge less the substrate's.", "work_of_separation_J_per_m2": "The energy to part the interface into two relaxed slabs, with the film still strained.", "shortest_distance_across_A": "The shortest distance between an atom of the substrate and one of the film.", "interface_dipole_eV": "How far joining raises the film's levels against the substrate's, from where a common vacuum level puts them."}, "search": ["the learned potential PET-MAD, with D3's dispersion, relaxed 96 placings of 4 pairs of endings, and has a work of separation of 3.77 J/m² for this one", "Si₃N₄ ends, before relaxing and in one cell of its face, in N₂, Si₂N at 0.5 Å, Si at 1.1 Å, Si at 1.7 Å (the cut goes through a plane of N₄, and leaves it partly filled, with N₂)", "LaCrO₃ ends, before relaxing and in one cell of its face, in O₂, La₂Cr₂O₂ at 1.2 Å, O₄ at 2.6 Å (the cut goes through a plane of O₄, and leaves it partly filled, with O₂)", "the potential has no spin, and was given Ga in place of Cr"], "other_endings": ["in the same DFT with LaCrO₃ ending in O₂, La₂Cr₂O₂ at 1.5 Å, O₄ at 2.9 Å (the cut goes through a plane of O₄, and leaves it partly filled, with O₂), which ranks 0.21 J/m² behind: valence offset −0.49 eV, conduction offset −2.23 eV, dipole −2.52 eV and work of separation 3.42 J/m², with a bare ionisation energy of 6.41 eV for LaCrO₃ and O–Si nearest across (its joined cell's furthest atom, of O, moved 2.27 Å; less sure, for a rearranged joined cell, a rearranged bare slab and the start of a reaction or of mixing)", "in the same DFT with Si₃N₄ ending in Si, SiN at 0.7 Å, N₄ at 1.2 Å, Si at 1.7 Å (the cut goes through a plane of Si₂, and leaves it partly filled, with Si), which ranks 1.50 J/m² behind: valence offset −1.12 eV, conduction offset −2.86 eV, dipole −1.48 eV and work of separation 2.08 J/m², with a bare ionisation energy of 6.66 eV for Si₃N₄ and O–Si nearest across (its joined cell's furthest atom, of La, moved 1.55 Å; less sure, for states deep in a bare slab's gap, a rearranged joined cell and the start of a reaction or of mixing)"], "bonding": "shortest distance across 1.66 Å (O–Si, the film's atom first); contacts within 1.17 times their covalent radii and 0.7 Å of both atoms' shortest: O–Si 6.9 per nm² at 1.66–1.73 Å, Cr–N 4.6 per nm² at 1.91–2.06 Å, La–N 4.6 per nm² at 2.21–2.59 Å, La–Si 2.3 per nm² at 3.20 Å", "magnetism": ["bulk LaCrO₃ is antiferromagnetic, with 2.7 µB on Cr, which came lowest from 4 collinear starts in VASP's r²SCAN before it was relaxed, by 28 meV for each magnetic atom; longer and non-collinear orders weren't tried, and the real crystal's may differ", "in our DFT code's spheres, which differ from VASP's, its magnetic atoms nearest the interface have 2.3 to 2.4 µB on Cr, against 2.2 µB on Cr at the bare face; inside the slab they have 2.3 µB on Cr", "LaCrO₃'s cells are counted as magnetic ones, and its slab's moments needn't cancel", "LaCrO₃'s edges leave out spin–orbit coupling", "with spins started as in the bulk, the joined cell has 0.0 µB, and its parts 0.0"], "moments_of_the_structures_atoms_bohr_magnetons": [-0.0, -0.0, 0.0, 0.0, -0.0, -0.0, 0.0, -0.0, 0.0, -0.0, -0.0, -0.0, 0.0, 0.0, -0.0, -0.0, -0.0, -0.0, -0.0, -0.0, -0.0, -0.0, -0.0, -0.0, 0.0, 0.0, -0.0, -0.0, 0.0, -0.0, -0.0, -0.0, -0.0, 0.0, 0.0, -0.0, -0.0, -0.0, -0.0, -0.0, 0.0, 0.0, -0.0, 0.0, -0.0, -0.0, -0.0, -0.0, 0.0, -0.0, 0.0, 0.0, 0.0, 0.0, -0.0, -0.0, 0.0, 0.0, -0.0, 0.0, -0.0, -0.0, 0.0, -0.0, -0.0, 0.0, -0.0, -0.0, -0.0, -0.0, 0.0, 0.0, -0.0, -0.0, 0.0, -0.0, -0.0, -0.0, -0.0, -0.0, 0.0, -0.01, -0.0, -0.0, -0.04, 0.04, 0.0, -0.0, 2.25, -2.25, -0.0, -0.0, -0.0, 0.01, 0.0, -0.0, -0.0, -0.0, -2.31, 2.31, 0.0, -0.0, 0.0, -0.0, -0.01, 0.01, 0.0, -0.0, 2.33, -2.33, -0.0, 0.0, 0.0, 0.0, 0.0, -0.0, -0.0, -0.0, -2.33, 2.33, -0.0, -0.0, -0.0, -0.0, 0.0, 0.0, -0.0, 0.0, 2.32, -2.31, 0.0, -0.0, -0.0, 0.0, -0.0, 0.0, -0.0, -0.0, -2.3, 2.29, 0.0, -0.0, -0.01, -0.01, 0.01, -0.01, -0.0, -0.01, 2.35, -2.29, -0.0, 0.0, -0.0, 0.01], "structure": {"cell_A": [[5.614, 0.0, 0.0], [0.0, 7.744, 0.0], [0.0, 0.0, 53.76]], "symbols": "N N N Si Si Si Si N N N N N Si Si Si Si N N N N N Si Si Si Si N N N N N N Si Si Si Si N N N N N Si Si Si Si N N N N N Si Si Si Si N N N N N N Si Si Si Si N N N N N Si Si Si Si N N N N N Si Si Si Si N N N O O La O Cr Cr O La O O O O La O Cr Cr O La O O O O La O Cr Cr O La O O O O La O Cr Cr O La O O O O La O Cr Cr O La O O O O La O Cr Cr O La O O O O La O Cr Cr O La O O", "substrate_atoms": 84, "positions_from_the_learned_potential_A": [[2.78, 3.97, 7.89], [0.84, 6.24, 7.31], [1.52, 1.29, 7.49], [0.68, 0.01, 8.0], [1.84, 5.33, 8.19], [1.75, 2.57, 8.5], [4.16, 3.57, 9.16], [0.14, 2.8, 9.39], [3.02, 2.41, 9.7], [5.45, 0.0, 9.54], [1.54, 5.55, 9.86], [4.27, 5.07, 10.06], [5.6, 6.18, 10.32], [5.58, 1.43, 10.58], [2.8, 5.23, 10.98], [2.79, 2.24, 11.35], [1.44, 1.18, 11.56], [4.35, 1.65, 11.85], [2.49, 3.85, 11.95], [0.18, 6.54, 12.0], [2.99, 6.52, 12.1], [1.59, 7.45, 12.46], [4.45, 6.43, 13.05], [4.45, 1.63, 13.59], [2.81, 4.09, 13.62], [4.34, 4.9, 13.86], [3.02, 2.45, 14.15], [1.64, 7.74, 14.17], [4.45, 7.74, 14.17], [0.22, 2.45, 14.19], [1.53, 4.9, 14.47], [5.61, 4.09, 14.72], [1.64, 1.63, 14.75], [1.64, 6.43, 15.29], [4.45, 7.43, 15.87], [0.22, 6.5, 16.28], [3.02, 6.54, 16.3], [5.3, 3.87, 16.4], [1.53, 1.69, 16.48], [4.34, 1.16, 16.78], [5.61, 2.3, 17.05], [5.61, 5.22, 17.44], [2.81, 1.35, 17.6], [2.81, 6.17, 17.99], [1.53, 5.03, 18.26], [4.34, 5.56, 18.56], [2.49, 7.74, 18.64], [0.22, 2.66, 18.74], [3.02, 2.63, 18.76], [1.64, 3.56, 19.17], [4.45, 2.56, 19.75], [4.45, 5.5, 20.3], [2.81, 0.22, 20.32], [4.34, 1.03, 20.57], [3.02, 6.32, 20.85], [1.64, 3.87, 20.87], [4.45, 3.87, 20.87], [0.22, 6.32, 20.9], [1.53, 1.03, 21.18], [5.61, 0.22, 21.42], [1.64, 5.5, 21.45], [1.67, 2.56, 22.0], [4.45, 3.55, 22.58], [0.25, 2.64, 22.98], [3.06, 2.61, 23.0], [5.29, 0.01, 23.11], [1.51, 5.59, 23.16], [4.32, 5.04, 23.48], [5.59, 6.18, 23.77], [0.06, 1.36, 24.13], [2.77, 5.27, 24.27], [2.83, 2.27, 24.73], [1.54, 1.12, 24.98], [4.45, 1.76, 25.25], [2.4, 3.89, 25.21], [0.17, 6.49, 25.47], [2.95, 6.51, 25.46], [1.57, 7.42, 25.98], [4.37, 6.39, 26.45], [4.4, 1.62, 26.98], [2.7, 3.97, 26.87], [4.07, 4.94, 27.36], [2.94, 2.36, 27.22], [4.33, 7.73, 27.52], [3.47, 0.02, 46.45], [3.47, 4.06, 46.45], [2.6, 2.04, 45.58], [0.04, 5.92, 45.62], [5.07, 4.06, 45.42], [5.07, 0.02, 45.43], [5.03, 2.04, 45.4], [2.46, 5.92, 45.41], [1.16, 0.32, 44.36], [1.16, 3.76, 44.36], [4.02, 7.56, 43.84], [4.03, 4.26, 43.84], [5.31, 2.04, 42.9], [2.04, 5.91, 42.75], [2.42, 3.99, 42.76], [2.42, 0.1, 42.76], [2.79, 2.04, 42.8], [5.24, 5.91, 42.58], [0.9, 0.4, 41.51], [0.91, 3.68, 41.51], [3.69, 7.58, 41.23], [3.69, 4.25, 41.23], [2.41, 2.04, 40.1], [0.01, 5.91, 40.04], [5.23, 3.98, 40.0], [5.23, 0.11, 40.0], [4.84, 2.04, 39.96], [2.44, 5.91, 39.9], [1.16, 0.38, 38.78], [1.15, 3.7, 38.77], [3.96, 7.57, 38.51], [3.96, 4.25, 38.51], [5.24, 2.04, 37.38], [2.03, 5.91, 37.32], [2.42, 3.98, 37.28], [2.42, 0.11, 37.28], [2.82, 2.04, 37.24], [5.22, 5.91, 37.18], [0.88, 0.38, 36.06], [0.89, 3.7, 36.05], [3.69, 7.58, 35.79], [3.69, 4.25, 35.79], [2.41, 2.04, 34.66], [0.01, 5.91, 34.61], [5.23, 3.98, 34.56], [5.23, 0.11, 34.56], [4.84, 2.04, 34.52], [2.44, 5.91, 34.47], [1.1, 0.3, 33.26], [1.12, 3.82, 33.29], [3.95, 7.52, 33.1], [3.95, 4.25, 33.05], [5.19, 2.06, 31.92], [2.18, 5.94, 31.73], [2.43, 3.96, 31.79], [2.49, 0.15, 31.88], [2.76, 2.05, 32.04], [5.31, 5.84, 31.84], [0.93, 0.43, 30.47], [0.86, 3.62, 30.59], [3.81, 0.22, 30.36], [3.7, 3.97, 30.23], [2.26, 2.1, 29.34], [5.59, 5.89, 29.51], [5.31, 4.18, 28.67], [5.4, 7.69, 29.04], [5.42, 2.27, 28.19], [2.57, 6.08, 29.22], [1.48, 7.59, 27.62], [1.48, 4.43, 27.88]], "relaxed_positions_A": [[2.78, 3.97, 7.89], [0.84, 6.24, 7.31], [1.52, 1.29, 7.49], [0.68, 0.01, 8.0], [1.84, 5.33, 8.19], [1.75, 2.57, 8.5], [4.16, 3.57, 9.16], [0.14, 2.8, 9.39], [3.02, 2.41, 9.7], [5.45, 0.0, 9.54], [1.54, 5.55, 9.86], [4.27, 5.07, 10.06], [5.6, 6.18, 10.32], [5.58, 1.43, 10.58], [2.8, 5.23, 10.98], [2.79, 2.24, 11.35], [1.44, 1.18, 11.56], [4.35, 1.65, 11.85], [2.49, 3.85, 11.95], [0.18, 6.54, 12.0], [2.99, 6.52, 12.1], [1.59, 7.45, 12.46], [4.45, 6.43, 13.05], [4.45, 1.63, 13.59], [2.81, 4.09, 13.62], [4.34, 4.9, 13.86], [3.02, 2.45, 14.15], [1.64, 7.74, 14.17], [4.45, 7.74, 14.17], [0.22, 2.45, 14.19], [1.53, 4.9, 14.47], [5.61, 4.09, 14.72], [1.64, 1.63, 14.75], [1.64, 6.43, 15.29], [4.45, 7.43, 15.87], [0.22, 6.5, 16.28], [3.02, 6.54, 16.3], [5.3, 3.87, 16.4], [1.53, 1.69, 16.48], [4.34, 1.16, 16.78], [5.61, 2.3, 17.05], [5.61, 5.22, 17.44], [2.81, 1.35, 17.6], [2.81, 6.17, 17.99], [1.53, 5.03, 18.26], [4.34, 5.56, 18.56], [2.49, 7.74, 18.64], [0.22, 2.66, 18.74], [3.02, 2.63, 18.76], [1.64, 3.56, 19.17], [4.45, 2.56, 19.75], [4.45, 5.5, 20.3], [2.81, 0.22, 20.32], [4.34, 1.03, 20.57], [3.02, 6.32, 20.85], [1.64, 3.87, 20.87], [4.45, 3.87, 20.87], [0.22, 6.32, 20.9], [1.53, 1.03, 21.18], [5.61, 0.22, 21.42], [1.64, 5.5, 21.45], [1.66, 2.55, 22.0], [4.45, 3.55, 22.58], [0.25, 2.65, 22.99], [3.05, 2.62, 23.02], [5.29, 0.01, 23.12], [1.5, 5.58, 23.17], [4.31, 5.04, 23.49], [5.59, 6.18, 23.76], [0.05, 1.36, 24.13], [2.77, 5.25, 24.29], [2.83, 2.27, 24.73], [1.54, 1.12, 25.0], [4.44, 1.75, 25.27], [2.41, 3.88, 25.25], [0.16, 6.48, 25.48], [2.94, 6.49, 25.5], [1.55, 7.42, 25.98], [4.37, 6.36, 26.47], [4.38, 1.58, 26.99], [2.72, 3.97, 26.91], [4.11, 4.92, 27.41], [2.94, 2.36, 27.26], [4.28, 7.69, 27.53], [3.6, 0.12, 46.43], [3.6, 4.16, 46.43], [2.73, 2.14, 45.56], [0.17, 6.02, 45.59], [5.2, 4.16, 45.4], [5.2, 0.12, 45.4], [5.16, 2.14, 45.38], [2.59, 6.02, 45.38], [1.29, 0.42, 44.34], [1.29, 3.86, 44.34], [4.15, 7.66, 43.82], [4.16, 4.36, 43.82], [5.44, 2.14, 42.88], [2.17, 6.01, 42.73], [2.55, 4.09, 42.74], [2.55, 0.2, 42.73], [2.92, 2.14, 42.77], [5.37, 6.01, 42.56], [1.03, 0.5, 41.49], [1.04, 3.79, 41.49], [3.82, 7.68, 41.21], [3.82, 4.35, 41.2], [2.54, 2.14, 40.08], [0.14, 6.01, 40.02], [5.36, 4.08, 39.98], [5.36, 0.21, 39.98], [4.97, 2.14, 39.94], [2.57, 6.01, 39.88], [1.29, 0.48, 38.75], [1.28, 3.8, 38.75], [4.09, 7.67, 38.49], [4.09, 4.35, 38.49], [5.37, 2.14, 37.36], [2.16, 6.01, 37.3], [2.55, 4.08, 37.26], [2.55, 0.21, 37.26], [2.95, 2.14, 37.22], [5.35, 6.01, 37.16], [1.01, 0.48, 36.03], [1.02, 3.8, 36.03], [3.82, 7.68, 35.77], [3.82, 4.35, 35.77], [2.54, 2.14, 34.64], [0.14, 6.01, 34.58], [5.36, 4.08, 34.54], [5.36, 0.21, 34.54], [4.97, 2.14, 34.5], [2.57, 6.01, 34.44], [1.27, 0.4, 33.31], [1.29, 3.91, 33.32], [4.09, 7.65, 33.08], [4.1, 4.36, 33.03], [5.3, 2.13, 31.93], [2.31, 6.02, 31.73], [2.56, 4.06, 31.81], [2.6, 0.25, 31.85], [2.87, 2.16, 32.05], [5.44, 6.0, 31.81], [1.09, 0.48, 30.58], [0.93, 3.74, 30.61], [3.96, 0.34, 30.36], [3.81, 4.05, 30.22], [2.34, 2.17, 29.37], [5.59, 6.03, 29.48], [5.38, 4.22, 28.87], [5.51, 7.88, 28.99], [5.4, 2.13, 28.27], [2.68, 6.18, 29.18], [1.42, 7.62, 27.64], [1.52, 4.43, 27.95]], "largest_force_eV_per_A": 0.075}, "notes_on_the_results": {"warnings": ["Si₃N₄'s bare levels, and so the dipole, are those of its partly filled plane, and may be far from a real surface's. So may the line-up, where the crystals hardly bond.", "LaCrO₃'s bare levels, and so the dipole, are those of its partly filled plane, and may be far from a real surface's. So may the line-up, where the crystals hardly bond.", "Alone, the slab of Si₃N₄ has rearranged, moving an atom of N by 1.2 Å. Its bare levels are that slab's, and the work is measured against it."]}, "run_times": ["structure search with the learned potential PET-MAD and D3 (154 atoms): 774 s on 16 vCPUs (AMD EPYC).", "r²SCAN+rVV10 potentials and edges of a bulk crystal in our DFT code, 2 runs (20 to 28 atoms): 8 to 41 s each on 16 vCPUs (AMD EPYC, Intel Xeon).", "HSE06 band edges of a bulk crystal in our DFT code, 2 runs (20 to 28 atoms): 12 to 23 s each on 16 vCPUs (AMD EPYC).", "r²SCAN+rVV10 relaxation of a slab in our DFT code, 9 runs (70 to 154 atoms): 43 to 2,602 s each on 16 vCPUs (AMD EPYC, Intel Xeon).", "r²SCAN+rVV10 single point of a slab in our DFT code, 7 runs (70 to 154 atoms): 29 to 532 s each on 16 vCPUs (AMD EPYC, Intel Xeon)."]}